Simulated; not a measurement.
{"material": "Im-3m Nb(110) on C2/m Ga₂O₃(100)", "family": "metals on semiconductors and insulators", "design": {"substrate": "Ga2O3", "film": "Nb", "fit": 1}, "method": "One abrupt interface between two stoichiometric slabs in vacuum, at 0 K, with the film strained to the substrate. Indices are on the axes of each space group's standard setting. Each crystal was relaxed beforehand in r²SCAN+rVV10 in VASP. The learned potential PET-MAD ranked its faces and endings, and with D3 chose the arrangement, and but for magnetic metals and some other magnets set the film's thinning and inner displacements and each slab's far face, which DFT holds as they are. r²SCAN+rVV10 in our DFT code (PAW, 480 eV, dipole correction) relaxed up to 6 Å on each side of the interface, and the same atoms of each slab alone, for up to three pairs of endings. The values are those of the pair with the highest work of separation less the cost of its two cuts, which is the potential's less what the bare slabs gain in DFT. Band edges are those of the unstrained bulk crystals in HSE06, plus any spin–orbit shift from r²SCAN in VASP, lined up by the atoms' potentials in each slab's middle, and followed to the interface along any field there.", "check_against_measurements": {"summary": "The barriers were compared with published measurements on 249 pairs, whatever face was measured and with a pair's two barriers related by its measured gap, and were 0.45 eV off for electrons and 0.53 for holes (root mean square), with the largest misses on wide gaps. Their differences between two substrates under one metal beat predicting none, though for electrons only narrowly without the gaps of over 5 eV, but those between two metals on one substrate didn't: they were 0.44 eV off against 0.38, though 70% of those measured at 0.2 eV or more had the right sign. The works were compared with those of 62 pairs, mostly from liquid drops on ceramics or glass and then raised by 28% (the median by which the solid metals' calculated surface energies exceed their liquids' measured surface tensions), and were 0.76 J/m² too high on average, most of all on nitrides, SiC and diamond, and their differences were worse than predicting none (1.04 against 0.54 J/m²). The dipole is unchecked. Where two metals' barriers were calculated to differ by 0.65 eV or more, the measured difference was typically a third of that, so a ranking of metals is the calculation's, and may not hold in real contacts. The 25 electron barriers that were calculated at 0.6 eV or less, with 1.5 eV or more for holes, were 0.5 eV too low on average. About a fifth of the library was added after this comparison: most of its magnets, ordered alloys and semimetals, every crystal of over 24 atoms, and those with Pr, Nd or a noble gas. Eleven electron barriers with those metals, seven of them Cr's, were then 0.77 eV off, or 0.43 without Cr on BN, which was 2.2 eV too low. Three more were stopped unfinished.", "properties": {"electron barrier": {"bar": "missed, with an error in a change of substrate of 0.63 eV, against a bar of 0.40 and 1.31 for predicting no change", "least_change_taken_as_resolved": "0.65 eV"}, "hole barrier": {"bar": "missed, with an error in a change of substrate of 0.80 eV, against a bar of 0.40 and 1.71 for predicting no change", "least_change_taken_as_resolved": "0.8 eV"}}, "failed": {"a barrier's change between two metals on one substrate": "an error of 0.44 eV, against a bar of 0.40 and 0.38 for predicting no change", "work of separation": "an error in a change of 1.04 J/m², against a bar of 0.45 and 0.54 for predicting no change"}}, "known_limit": "Against measurements of liquid metals on crystals with a gap, this method's works of separation did worse than predicting no change. They are those of ideal, clean faces, and can be many times the measured ones, above all on diamond, SiC and nitrides. Our DFT code often warns that a k-mesh, which is shifted off Γ, lacks the crystal's symmetry. For 107 bulk crystals with that warning, the HSE06 gaps were within 0.1 eV of VASP's. Its effect on the slabs is untested.", "warnings": ["Nothing tests how far the two crystals would react in time, or whether this interface could be grown. Other faces, endings or oxygen contents can give very different values."], "caution": "Some of these results are doubtful; see the notes after them.", "substrate": {"formula": "Ga2O3", "space_group": "C2/m", "lattice_lengths_A": [12.235, 3.04, 5.807], "face": "(100)", "cells_in_the_ending": 1, "outer_planes_before_relaxing": "GaO₂, Ga at 1.0 Å, O₂ at 2.1 Å", "on_the_relaxed_bare_face": "each element's outermost atom lies at a depth of 0.0 Å for O and 0.3 Å for Ga", "hse06_gap_eV": 4.17, "r2scan_rvv10_gap_without_spin_orbit_coupling_eV": 2.97, "spin_orbit_coupling_included": true, "bare_ionisation_energy_eV": 8.14, "bare_electron_affinity_eV": 3.97}, "film": {"formula": "Nb", "space_group": "Im-3m", "lattice_lengths_A": [3.294, 3.294, 3.294], "face": "(110)", "cells_in_the_ending": 1, "outer_planes_before_relaxing": "Nb, Nb at 2.3 Å", "note": "The lattice lengths are the unstrained crystal's, and the bare levels the strained film's.", "bare_work_function_eV": 4.64}, "fit": "9 cells of Nb(110) on 4 of Ga₂O₃(100), with [1-1-1] along [021], in 70.6 Å² and 205 atoms; the film is strained by +5.0% and −2.6% in the plane and −1.7% along its normal", "values": {"electron_barrier_eV": 0.11, "hole_barrier_eV": 4.06, "work_of_separation_J_per_m2": 2.05, "shortest_distance_across_A": 2.08, "interface_dipole_eV": 0.56}, "standard_errors": {"electron_barrier_eV": 0.2, "hole_barrier_eV": 0.2, "interface_dipole_eV": 0.2}, "definitions": {"electron_barrier_eV": "The substrate's conduction edge less the Fermi level.", "hole_barrier_eV": "The Fermi level less the substrate's valence edge.", "work_of_separation_J_per_m2": "The energy to part the interface into two relaxed slabs, with the film still strained.", "shortest_distance_across_A": "The shortest distance between an atom of the substrate and one of the film.", "interface_dipole_eV": "How far joining raises the film's levels against the substrate's, from where a common vacuum level puts them.", "standard_errors": "Rough allowances for tied endings, a field in a slab, charge in r²SCAN's bands or a semimetal's gap on the k-mesh. They aren't statistical, and leave out the method's own error."}, "search": ["the learned potential PET-MAD, with D3's dispersion, relaxed 32 placings, and has a work of separation of 2.14 J/m² for this one", "Ga₂O₃ ends, before relaxing and in one cell of its face, in GaO₂, Ga at 1.0 Å, O₂ at 2.1 Å"], "other_endings": [], "bonding": "shortest distance across 2.08 Å (Nb–O, the film's atom first); contacts within 1.17 times their covalent radii and 0.7 Å of both atoms' shortest: Nb–O 21.2 per nm² at 2.08–2.52 Å, Nb–Ga 5.7 per nm² at 2.59–2.84 Å", "structure": {"cell_A": [[6.079, 5.807, 0.0], [-6.079, 5.807, 0.0], [0.0, 0.0, 48.0]], "symbols": "O O Ga Ga O O Ga Ga O O O O Ga Ga O O Ga Ga O O O O Ga Ga O O Ga Ga O O O O Ga Ga O O Ga Ga O O O O Ga Ga O O Ga Ga O O O O Ga Ga O O Ga Ga O O O O Ga Ga O O Ga Ga O O O O Ga Ga O O Ga Ga O O O O Ga Ga O O Ga Ga O O O O Ga Ga O O Ga Ga O O O O Ga Ga O O Ga Ga O O O O Ga Ga O O Ga Ga O O O O Ga Ga O O Ga Ga O O O O Ga Ga O O Ga Ga O O O O Ga Ga O O Ga Ga O O O O Ga Ga O O Ga Ga O O Nb Nb Nb Nb Nb Nb Nb Nb Nb Nb Nb Nb Nb Nb Nb Nb Nb Nb Nb Nb Nb Nb Nb Nb Nb Nb Nb Nb Nb Nb Nb Nb Nb Nb Nb Nb Nb Nb Nb Nb Nb Nb Nb Nb Nb", "substrate_atoms": 160, "positions_from_the_learned_potential_A": [[-1.52, 7.03, 7.45], [4.56, 4.52, 7.47], [3.04, 5.78, 7.72], [-1.52, 8.67, 8.32], [-3.04, 8.66, 9.39], [-3.04, 5.8, 9.61], [4.56, 5.77, 10.63], [-0.0, 8.76, 11.33], [-1.52, 9.96, 11.47], [-1.52, 7.38, 11.54], [-3.04, 8.56, 13.36], [-0.0, 5.95, 13.45], [-1.52, 7.16, 13.53], [3.04, 4.34, 14.33], [-1.52, 10.11, 15.37], [-1.52, 7.29, 15.46], [-3.04, 7.25, 16.5], [4.56, 4.43, 17.3], [3.04, 5.64, 17.38], [3.04, 3.03, 17.47], [-1.52, 10.01, 19.3], [-1.52, 7.41, 19.39], [-3.04, 8.62, 19.47], [4.56, 5.8, 20.28], [3.04, 5.76, 21.31], [3.04, 2.94, 21.4], [-1.52, 8.71, 22.44], [-0.0, 5.89, 23.24], [-1.52, 7.1, 23.32], [4.56, 4.49, 23.41], [3.03, 5.64, 25.28], [0.03, 8.86, 25.28], [-1.51, 10.05, 25.36], [-3.07, 7.26, 26.16], [-1.52, 7.25, 27.18], [-1.47, 10.03, 27.29], [3.06, 4.25, 28.23], [-1.54, 7.28, 29.02], [-3.07, 8.52, 29.29], [-2.54, 5.79, 29.62], [-4.56, 7.03, 7.45], [1.52, 4.52, 7.47], [-0.0, 5.78, 7.72], [1.52, 2.87, 8.32], [-0.0, 2.85, 9.39], [-0.0, 11.61, 9.61], [1.52, 5.77, 10.63], [3.04, 2.96, 11.33], [1.52, 4.15, 11.47], [1.52, 1.57, 11.54], [0.0, 2.75, 13.36], [-3.04, 5.95, 13.45], [-4.56, 7.16, 13.53], [0.0, 4.34, 14.33], [1.52, 4.3, 15.37], [1.52, 1.48, 15.46], [0.0, 1.44, 16.5], [1.52, 4.43, 17.3], [0.0, 5.64, 17.38], [-0.0, 3.03, 17.47], [1.52, 4.21, 19.3], [1.52, 1.6, 19.39], [0.0, 2.81, 19.47], [1.52, 5.8, 20.28], [-0.0, 5.76, 21.31], [-0.0, 2.94, 21.4], [1.52, 2.9, 22.44], [-3.04, 5.89, 23.24], [-4.56, 7.1, 23.32], [1.52, 4.49, 23.41], [0.01, 5.66, 25.28], [3.01, 3.07, 25.35], [1.5, 4.28, 25.38], [0.04, 1.46, 26.14], [-4.56, 7.23, 27.29], [1.44, 4.3, 27.39], [-0.06, 4.54, 28.42], [1.35, 1.65, 29.2], [-0.2, 3.73, 30.13], [-4.48, 4.42, 30.3], [1.52, 7.03, 7.45], [-4.56, 4.52, 7.47], [-0.0, 11.58, 7.72], [1.52, 8.67, 8.32], [-0.0, 8.66, 9.39], [-0.0, 5.8, 9.61], [-4.56, 5.77, 10.63], [-3.04, 2.96, 11.33], [1.52, 9.96, 11.47], [1.52, 7.38, 11.54], [-0.0, 8.56, 13.36], [3.04, 5.95, 13.45], [1.52, 7.16, 13.53], [0.0, 10.15, 14.33], [1.52, 10.11, 15.37], [1.52, 7.29, 15.46], [-0.0, 7.25, 16.5], [-4.56, 4.43, 17.3], [0.0, 11.45, 17.38], [-0.0, 8.84, 17.47], [1.52, 10.01, 19.3], [1.52, 7.41, 19.39], [0.0, 8.62, 19.47], [-4.56, 5.8, 20.28], [-0.0, 11.56, 21.31], [-0.0, 8.75, 21.4], [1.52, 8.71, 22.44], [3.04, 5.89, 23.24], [1.52, 7.1, 23.32], [-4.56, 4.49, 23.41], [0.02, 11.46, 25.25], [-3.04, 3.08, 25.35], [1.52, 10.08, 25.4], [0.04, 7.28, 26.17], [1.55, 7.27, 27.26], [-4.59, 4.4, 27.39], [-0.04, 10.49, 28.46], [1.76, 7.21, 29.15], [-0.6, 8.44, 30.22], [0.07, 6.22, 29.25], [4.56, 7.03, 7.45], [-1.52, 4.52, 7.47], [-3.04, 5.78, 7.72], [-1.52, 2.87, 8.32], [3.04, 8.66, 9.39], [3.04, 5.8, 9.61], [-1.52, 5.77, 10.63], [-0.0, 2.96, 11.33], [-1.52, 4.15, 11.47], [-1.52, 1.57, 11.54], [3.04, 8.56, 13.36], [-0.0, 0.14, 13.45], [4.56, 7.16, 13.53], [-3.04, 4.34, 14.33], [-1.52, 4.3, 15.37], [-1.52, 1.48, 15.46], [3.04, 7.25, 16.5], [-1.52, 4.43, 17.3], [-3.04, 5.64, 17.38], [-3.04, 3.03, 17.47], [-1.52, 4.21, 19.3], [-1.52, 1.6, 19.39], [3.04, 8.62, 19.47], [-1.52, 5.8, 20.28], [-3.04, 5.76, 21.31], [-3.04, 2.94, 21.4], [-1.52, 2.9, 22.44], [-0.0, 0.08, 23.24], [4.56, 7.1, 23.32], [-1.52, 4.49, 23.41], [-3.05, 5.66, 25.27], [-0.01, 3.07, 25.32], [-1.52, 4.28, 25.4], [3.04, 7.27, 26.15], [4.59, 7.19, 27.17], [-1.54, 4.41, 27.37], [-3.09, 4.39, 28.44], [4.64, 7.09, 29.05], [3.23, 8.52, 29.19], [3.08, 5.82, 29.21], [-1.41, 5.09, 40.55], [-1.07, 3.49, 38.36], [-1.41, 5.1, 36.05], [-1.09, 3.47, 33.75], [-1.33, 5.0, 31.43], [1.29, 3.8, 40.55], [1.63, 2.2, 38.36], [1.29, 3.81, 36.05], [1.62, 2.16, 33.79], [1.35, 3.89, 31.63], [2.65, 8.97, 40.55], [2.98, 7.36, 38.36], [2.64, 8.97, 36.05], [2.99, 7.35, 33.77], [2.66, 8.85, 31.38], [-0.73, 1.87, 40.55], [5.68, 6.07, 38.36], [-0.74, 1.87, 36.05], [5.69, 6.06, 33.74], [-0.52, 1.85, 31.42], [-4.11, 6.38, 40.55], [-3.77, 4.78, 38.36], [-4.11, 6.39, 36.05], [-3.76, 4.76, 33.74], [-4.01, 6.13, 31.44], [0.62, 7.03, 40.55], [0.96, 5.42, 38.36], [0.61, 7.04, 36.05], [0.95, 5.43, 33.8], [0.51, 7.1, 31.53], [3.32, 5.74, 40.55], [3.66, 4.13, 38.36], [3.32, 5.75, 36.05], [3.66, 4.16, 33.78], [3.28, 5.83, 31.39], [-0.06, 10.26, 40.55], [0.28, 8.65, 38.36], [-0.06, 10.26, 36.05], [0.27, 8.68, 33.75], [-0.19, 10.23, 31.38], [-2.08, 8.32, 40.55], [-1.75, 6.71, 38.36], [-2.09, 8.33, 36.05], [-1.75, 6.71, 33.74], [-2.25, 8.42, 31.61]], "relaxed_positions_A": [[-1.52, 7.03, 7.45], [4.56, 4.52, 7.47], [3.04, 5.78, 7.72], [-1.52, 8.67, 8.32], [-3.04, 8.66, 9.39], [-3.04, 5.8, 9.61], [4.56, 5.77, 10.63], [-0.0, 8.76, 11.33], [-1.52, 9.96, 11.47], [-1.52, 7.38, 11.54], [-3.04, 8.56, 13.36], [0.0, 5.95, 13.45], [-1.52, 7.16, 13.53], [3.04, 4.34, 14.33], [-1.52, 10.11, 15.37], [-1.52, 7.29, 15.46], [-3.04, 7.25, 16.5], [4.56, 4.43, 17.3], [3.04, 5.64, 17.38], [3.04, 3.03, 17.47], [-1.52, 10.01, 19.3], [-1.52, 7.41, 19.39], [-3.04, 8.62, 19.47], [4.56, 5.8, 20.28], [3.04, 5.76, 21.31], [3.04, 2.94, 21.4], [-1.52, 8.71, 22.44], [0.0, 5.89, 23.24], [-1.52, 7.1, 23.32], [4.56, 4.49, 23.41], [3.02, 5.66, 25.24], [0.03, 8.85, 25.25], [-1.5, 10.04, 25.38], [-3.07, 7.26, 26.17], [-1.52, 7.25, 27.16], [-1.47, 10.05, 27.27], [3.07, 4.21, 28.24], [-1.52, 7.26, 29.01], [-3.06, 8.47, 29.27], [-2.45, 5.77, 29.68], [-4.56, 7.03, 7.45], [1.52, 4.52, 7.47], [-0.0, 5.78, 7.72], [1.52, 2.87, 8.32], [-0.0, 2.85, 9.39], [-0.0, 11.61, 9.61], [1.52, 5.77, 10.63], [3.04, 2.96, 11.33], [1.52, 4.15, 11.47], [1.52, 1.57, 11.54], [0.0, 2.75, 13.36], [-3.04, 5.95, 13.45], [-4.56, 7.16, 13.53], [0.0, 4.34, 14.33], [1.52, 4.3, 15.37], [1.52, 1.48, 15.46], [0.0, 1.44, 16.5], [1.52, 4.43, 17.3], [0.0, 5.64, 17.38], [0.0, 3.03, 17.47], [1.52, 4.21, 19.3], [1.52, 1.6, 19.39], [0.0, 2.81, 19.47], [1.52, 5.8, 20.28], [0.0, 5.76, 21.31], [0.0, 2.94, 21.4], [1.52, 2.9, 22.44], [-3.04, 5.89, 23.24], [-4.56, 7.1, 23.32], [1.52, 4.49, 23.41], [0.01, 5.67, 25.25], [3.01, 3.06, 25.3], [1.5, 4.27, 25.4], [0.03, 1.46, 26.15], [-4.56, 7.24, 27.27], [1.46, 4.3, 27.36], [-0.04, 4.53, 28.41], [1.29, 1.61, 29.23], [-0.11, 3.72, 30.1], [-4.41, 4.4, 30.24], [1.52, 7.03, 7.45], [-4.56, 4.52, 7.47], [-0.0, 11.58, 7.72], [1.52, 8.67, 8.32], [-0.0, 8.66, 9.39], [-0.0, 5.8, 9.61], [-4.56, 5.77, 10.63], [-3.04, 2.96, 11.33], [1.52, 9.96, 11.47], [1.52, 7.38, 11.54], [0.0, 8.56, 13.36], [3.04, 5.95, 13.45], [1.52, 7.16, 13.53], [0.0, 10.15, 14.33], [1.52, 10.11, 15.37], [1.52, 7.29, 15.46], [0.0, 7.25, 16.5], [-4.56, 4.43, 17.3], [0.0, 11.45, 17.38], [0.0, 8.84, 17.47], [1.52, 10.01, 19.3], [1.52, 7.41, 19.39], [0.0, 8.62, 19.47], [-4.56, 5.8, 20.28], [0.0, 11.56, 21.31], [0.0, 8.75, 21.4], [1.52, 8.71, 22.44], [3.04, 5.89, 23.24], [1.52, 7.1, 23.32], [-4.56, 4.49, 23.41], [0.02, 11.47, 25.22], [-3.04, 3.08, 25.33], [1.52, 10.08, 25.44], [0.05, 7.29, 26.18], [1.55, 7.29, 27.24], [-4.6, 4.43, 27.39], [-0.06, 10.56, 28.5], [1.76, 7.21, 29.17], [-0.59, 8.4, 30.24], [0.08, 6.21, 29.2], [4.56, 7.03, 7.45], [-1.52, 4.52, 7.47], [-3.04, 5.78, 7.72], [-1.52, 2.87, 8.32], [3.04, 8.66, 9.39], [3.04, 5.8, 9.61], [-1.52, 5.77, 10.63], [-0.0, 2.96, 11.33], [-1.52, 4.15, 11.47], [-1.52, 1.57, 11.54], [3.04, 8.56, 13.36], [0.0, 0.14, 13.45], [4.56, 7.16, 13.53], [-3.04, 4.34, 14.33], [-1.52, 4.3, 15.37], [-1.52, 1.48, 15.46], [3.04, 7.25, 16.5], [-1.52, 4.43, 17.3], [-3.04, 5.64, 17.38], [-3.04, 3.03, 17.47], [-1.52, 4.21, 19.3], [-1.52, 1.6, 19.39], [3.04, 8.62, 19.47], [-1.52, 5.8, 20.28], [-3.04, 5.76, 21.31], [-3.04, 2.94, 21.4], [-1.52, 2.9, 22.44], [0.0, 0.08, 23.24], [4.56, 7.1, 23.32], [-1.52, 4.49, 23.41], [-3.04, 5.67, 25.24], [-0.01, 3.07, 25.3], [-1.52, 4.28, 25.44], [3.05, 7.27, 26.17], [4.59, 7.17, 27.16], [-1.55, 4.42, 27.37], [-3.11, 4.41, 28.48], [4.65, 7.13, 29.07], [3.26, 8.52, 29.16], [3.08, 5.79, 29.18], [-1.36, 5.06, 40.53], [-1.03, 3.45, 38.34], [-1.37, 5.07, 36.03], [-1.06, 3.41, 33.77], [-1.3, 4.94, 31.46], [1.34, 3.77, 40.53], [1.67, 2.16, 38.34], [1.33, 3.78, 36.03], [1.69, 2.13, 33.81], [1.36, 3.86, 31.67], [2.69, 8.93, 40.53], [3.02, 7.33, 38.34], [2.68, 8.94, 36.03], [3.02, 7.33, 33.75], [2.69, 8.81, 31.39], [-0.69, 1.84, 40.53], [5.73, 6.04, 38.34], [-0.69, 1.84, 36.03], [5.73, 6.03, 33.75], [-0.48, 1.77, 31.44], [-4.07, 6.35, 40.53], [-3.73, 4.74, 38.34], [-4.07, 6.36, 36.03], [-3.75, 4.71, 33.73], [-3.98, 6.09, 31.44], [0.66, 7.0, 40.53], [1.0, 5.39, 38.34], [0.66, 7.01, 36.03], [1.0, 5.41, 33.83], [0.51, 7.07, 31.53], [3.36, 5.71, 40.53], [3.7, 4.1, 38.34], [3.36, 5.71, 36.03], [3.71, 4.14, 33.83], [3.35, 5.72, 31.37], [-0.01, 10.22, 40.53], [0.32, 8.62, 38.34], [-0.02, 10.23, 36.03], [0.31, 8.65, 33.78], [-0.12, 10.2, 31.4], [-2.04, 8.29, 40.53], [-1.7, 6.68, 38.34], [-2.04, 8.3, 36.03], [-1.72, 6.67, 33.75], [-2.22, 8.47, 31.62]], "largest_force_eV_per_A": 0.022}, "notes_on_the_results": {"warnings": ["The Fermi level has reached r²SCAN's own conduction band, whose carriers hold it back, so the barriers are less sure. The edges are read just behind the relaxed atoms.", "The joined cell has rearranged, moving an atom of O in Ga₂O₃ by 2.4 Å, and another search could end elsewhere.", "The crystals have begun to react or mix, and the values include that. These atoms have lost at least half of their shortest bonds to their own crystal, and are bonded to the other: 2 Ga of Ga₂O₃ (from O to Nb) and 3 O of Ga₂O₃ (from Ga to Nb)."]}, "run_times": ["structure search with the learned potential PET-MAD and D3 (205 atoms): 577 s on 16 vCPUs (AMD EPYC).", "r²SCAN+rVV10 potentials and edges of a bulk crystal in our DFT code (10 atoms): 6 s on 16 vCPUs (AMD EPYC).", "HSE06 band edges of a bulk crystal in our DFT code (10 atoms): 10 s on 16 vCPUs (AMD EPYC).", "r²SCAN+rVV10 relaxation of a slab in our DFT code, 3 runs (45 to 205 atoms): 57 to 753 s each on 16 vCPUs (AMD EPYC, Intel Xeon).", "r²SCAN+rVV10 single point of a slab in our DFT code (205 atoms): 297 s on 60 vCPUs (Intel Xeon).", "r²SCAN+rVV10 single point of a slab in our DFT code, 2 runs (45 to 160 atoms): 91 to 174 s each on 16 vCPUs (AMD EPYC, Intel Xeon)."]}